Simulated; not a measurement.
{"series": "The size of Re on a site of In in crystals with a gap, at the charge +2", "what_changes": "the host", "about": "These values are gathered from the members' own records, and the series may have further members that aren't given here. A pair of members is compared in the methods that have both. The methods disagree on it if two put it in opposite orders, each by more than any stated margin, and it's otherwise too close to tell if one is within that margin. Signs are counted likewise. A percentage is null where the mean size is within the margin. Agreement between methods doesn't show that they're right.", "quantities": [{"quantity": "the relaxation volume with the Fermi level tied to the conduction band's edge, in Å³", "methods_and_checks": ["Plane-wave PAW DFT, from supercells' stresses, with each method on its own lattice. Against measurements, and as a share of their mean size, HSE06 missed the volumes of 12 dopants in Si, Ge, GaAs and diamond by 20% on average, the pressure shifts of 16 levels in Si, Ge, GaAs and InP by 19%, and the traceless dipoles of 6 defects in Si and diamond by 26%, with every clear sign right. Most of those levels' shifts are largely the band's own. No other host was checked, and so no oxide or nitride."], "members": [{"member": "bixbyite In2O3", "HSE06": 8.8, "DD-r²SCAN": 8.4, "r²SCAN": 8.2}, {"member": "zinc-blende InP", "HSE06": 21.8, "DD-r²SCAN": 21.5, "r²SCAN": 20.6}], "agreement": {"margin": 0.7, "all methods": {"on_each_member's_sign": {"agree": 2, "disagree": 0}, "on_each_pair's_order": {"agree": 1, "disagree": 0}}, "DD-r²SCAN against HSE06": {"on_each_member's_sign": {"agree": 2, "disagree": 0}, "on_each_pair's_order": {"agree": 1, "disagree": 0}, "mean_difference": -0.35, "mean_absolute_difference_as_percent_of_the_mean_size": 2.3, "mean_absolute_difference_in_changes_between_members_as_percent_of_their_mean_size": 0.8}, "r²SCAN against HSE06": {"on_each_member's_sign": {"agree": 2, "disagree": 0}, "on_each_pair's_order": {"agree": 1, "disagree": 0}, "mean_difference": -0.9, "mean_absolute_difference_as_percent_of_the_mean_size": 5.9, "mean_absolute_difference_in_changes_between_members_as_percent_of_their_mean_size": 4.6}}}]}